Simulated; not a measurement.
{"series": "Adsorption of compounds of C on hydroxylated hexagonal La₂O₃(0001), with 10.0 OH per nm²", "what_changes": "the ligands", "about": "These values are gathered from the members' own records, and the series may have further members that aren't given here. A pair of members is compared in the methods that have both. The methods disagree on it if two put it in opposite orders, each by more than any stated margin, and it's otherwise too close to tell if one is within that margin. Signs are counted likewise. A percentage is null where the mean size is within the margin. Agreement between methods doesn't show that they're right.", "quantities": [{"quantity": "adsorption energy, in eV", "methods_and_checks": ["Plane-wave PAW DFT, with one adsorbate in a periodic slab's cell. A learned potential proposed the poses, r²SCAN+rVV10 relaxed the best, and the other functionals took its lowest structure, which they relaxed again on metals and left as it was elsewhere, so another form may be lower in them. Each value is for the lowest structure found in which the adsorbate stays whole, counted from the clean slab and the free adsorbate, and is negative for binding. A member that reacted in every start, or in effect in its lowest structure, is missing. Reactions weren't searched for and no barrier was calculated, so a member with no remark on a lower product may be only metastable too. Members can also differ in their cell, as each one's coverage shows, and unlike surfaces in their slab's thickness and in how fully they're ended."], "members": [{"member": "CH4", "note": "0.8 per nm²; no bond to the surface; counted from a metastable form of the clean slab; its class is unchecked against measurements", "r²SCAN+rVV10": -0.23, "rev-vdW-DF2": -0.17, "RPBE-D3": -0.25, "HSE06-D3": -0.26, "ωB97M-V": -0.23}, {"member": "CHF3", "note": "0.8 per nm²; H partly bonded to the surface's La at 3.02 Å; counted from a metastable form of the clean slab; its class is unchecked against measurements", "r²SCAN+rVV10": -0.47, "rev-vdW-DF2": -0.32, "RPBE-D3": -0.32, "HSE06-D3": -0.39, "ωB97M-V": -0.45}, {"member": "CF4", "note": "0.8 per nm²; F partly bonded to the surface's La at 3.29 Å; counted from a metastable form of the clean slab; its class is unchecked against measurements", "r²SCAN+rVV10": -0.3, "rev-vdW-DF2": -0.17, "RPBE-D3": -0.11, "HSE06-D3": -0.21, "ωB97M-V": -0.27}], "agreement": {"margin": 0.05, "all methods": {"on_each_member's_sign": {"agree": 3, "disagree": 0}, "on_each_pair's_order": {"agree": 2, "disagree": 1}}, "rev-vdW-DF2 against r²SCAN+rVV10": {"on_each_member's_sign": {"agree": 3, "disagree": 0}, "on_each_pair's_order": {"agree": 2, "disagree": 0, "too_close_to_tell": 1}, "mean_difference": 0.113, "mean_absolute_difference_as_percent_of_the_mean_size": 34.0, "mean_absolute_difference_in_changes_between_members_as_percent_of_their_mean_size": 37.5}, "RPBE-D3 against r²SCAN+rVV10": {"on_each_member's_sign": {"agree": 3, "disagree": 0}, "on_each_pair's_order": {"agree": 2, "disagree": 1}, "mean_difference": 0.107, "mean_absolute_difference_as_percent_of_the_mean_size": 36.0, "mean_absolute_difference_in_changes_between_members_as_percent_of_their_mean_size": 87.5}, "HSE06-D3 against r²SCAN+rVV10": {"on_each_member's_sign": {"agree": 3, "disagree": 0}, "on_each_pair's_order": {"agree": 2, "disagree": 0, "too_close_to_tell": 1}, "mean_difference": 0.0467, "mean_absolute_difference_as_percent_of_the_mean_size": 20.0, "mean_absolute_difference_in_changes_between_members_as_percent_of_their_mean_size": 50.0}, "ωB97M-V against r²SCAN+rVV10": {"on_each_member's_sign": {"agree": 3, "disagree": 0}, "on_each_pair's_order": {"agree": 2, "disagree": 0, "too_close_to_tell": 1}, "mean_difference": 0.0167, "mean_absolute_difference_as_percent_of_the_mean_size": 5.0, "mean_absolute_difference_in_changes_between_members_as_percent_of_their_mean_size": 12.5}}}]}